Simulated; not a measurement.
{"formula": "Rb2RuTe3O12", "space_group": "R-3m", "property": "Bader charges", "method": {"name": "r²SCAN, with Bader's analysis of the density", "program": "our DFT code", "known_error": "In our tests on over 100 crystals, our DFT code's and VASP's mean charges of an element differed by 0.01 e in the median, and by about 0.3 e at most, in perchlorates, where our DFT code's match a calculation with all the electrons."}, "notes": ["Sites are numbered by element in the order of the structure's list, and are given only where an element's atoms differ by 0.05 e or more.", "A Bader charge is not an oxidation state: in a salt it's usually smaller, and in an alloy it also counts how the atoms share the space.", "Our own script averages the atoms' charges, and gives any maximum of the density on a bond between two like atoms of a non-metal or metalloid to those atoms.", "The values leave out spin–orbit coupling.", "The remaining notes are on the crystal's structure and ground state.", "The magnetic orders were compared without spin–orbit coupling, which is strong on Ru, and can change which is lowest.", "r²SCAN can choose the wrong magnetic order, or give one to a crystal that really has none."], "caution": "The crystal's structure or ground state is in some doubt; see the notes after the results.", "structure": {"cell": {"a": 7.234, "c": 17.207}, "sites": [["Rb", "6c", 0, 0, 0.373], ["Ru", "3a", 0, 0, 0], ["Te", "9d", 0.5, 0, 0.5], ["O", "18h", 0.1307, 0.8693, 0.1901], ["O", "18h", 0.1348, 0.8652, 0.9408]], "relaxed_in": "r²SCAN", "starting_structure": "a guess, made by putting other elements into another crystal's structure, and relaxing or resizing it with learned potentials"}, "values": {"mean_charges_e": {"Rb": 0.91, "Ru": 2.01, "Te": 3.45, "O": -1.18}, "charges_of_unlike_sites_e": {"O1": -1.25, "O2": -1.11}, "mean_basin_volumes_Å3": {"Rb": 27.3, "Ru": 10.6, "Te": 8.6, "O": 14.1}}, "ground_state": {"method": "r²SCAN", "program": "our DFT code", "energy_above_hull_meV_per_atom": 0, "magnetic_order": "antiferromagnetic"}, "notes_on_the_results": {"notes": ["The remaining notes are on the crystal's structure and ground state.", "Without a U, the gap in r²SCAN of a compound with moments on an open d shell can be several times too narrow."]}, "run_times": {"this_property": ["Our DFT code, r²SCAN single point with Bader charges (36 atoms, 98 k-points, spin-polarised): 45 s on 16 vCPUs (Intel Xeon)."]}}